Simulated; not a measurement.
{"formula": "LuCmTe3", "space_group": "Cmcm", "property": "altermagnetism and spin splitting", "method": {"name": "r²SCAN+rVV10", "program": "dft", "known_error": "Its classing of a given order agreed with a second analysis for all 137 antiferromagnets in our tests, so it is as sure as the calculated order and structure."}, "notes": ["These values belong to the calculated collinear order, which may well not be the real one, and another order would have others.", "The values leave out spin–orbit coupling.", "The remaining notes are on the crystal's structure and ground state.", "Nearly all the compounds of Cm from which the hull is built are copies of like elements' compounds, so a missing competing phase is likelier than usual.", "The ground state's band edges weren't searched for again with spin–orbit coupling, so its gap with that may be too wide. The ground state's two gaps alone don't show whether spin–orbit coupling has inverted the bands.", "With spin–orbit coupling a gap in r²SCAN+rVV10 is usually too narrow, unless the bands are inverted, so it needn't be nearer the real one than the gap without.", "r²SCAN+rVV10 can choose the wrong magnetic order, or give one to a crystal that really has none."], "caution": "The crystal's structure or ground state is in some doubt; see the notes after the results.", "values": {"is_altermagnet": false, "largest_spin_moment_within_a_sphere_μB": 6.86}, "structure": {"cell": {"a": 4.231, "b": 13.953, "c": 10.622}, "sites": [["Lu", "4a", 0, 0, 0], ["Cm", "4c", 0, 0.2486, 0.25], ["Te", "4c", 0, 0.9112, 0.25], ["Te", "8f", 0, 0.3544, 0.5626]], "relaxed_in": "r²SCAN+rVV10", "starting_structure": "a guess, made by putting other elements into another crystal's structure, with its cell estimated from like compounds, by learned potentials and a fit to DFT's volumes"}, "ground_state": {"method": "r²SCAN+rVV10", "program": "dft", "energy_above_hull_meV_per_atom": 14, "magnetic_order": "antiferromagnetic", "kind_of_order_is_decided_in_this_method": false}, "notes_on_the_results": {"notes": ["In the calculated order, spins are parallel out to 5.72 Å, and opposed in all of the Cm–Cm pairs at 7.29 Å and in none at 8.28 Å. The real crystal's pattern can be another.", "It isn't an altermagnet, since a translation takes one spin's atoms to the other's, which makes the two spins' bands the same at every k-point. None of the orders that were searched is one.", "The remaining notes are on the crystal's structure and ground state.", "The magnetic order is undecided, since the lowest states are too close to rank with confidence.", "The gap depends on the order: in r²SCAN+rVV10 and on the same k-points, another state, with a net moment of 7.0 μB per formula unit, has a gap that is 0.07 eV narrower.", "In r²SCAN+rVV10, a gap as narrow as this crystal's is often half the real one, or less."]}}